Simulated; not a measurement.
{"film": "amorphous In–Ga–Zn oxide (In:Ga:Zn = 5:1:3)", "defect": "an added N₂ molecule", "series": "N₂ molecules in amorphous In–Ga–Zn oxide (In:Ga:Zn = 5:1:3), from site to site", "method": "Plane-wave PAW DFT in our DFT code, at the one k-point (¼, ¼, ¼) and at the film's own fixed lattice. r²SCAN found the structures, with the middle of a smooth cutoff at 330 eV in the searches and then at 540 eV. HSE06, DD-PBE0 and HISS are single points at those structures, at 510 eV. DD-PBE0 has 1/ε∞ = 0.255 of exact exchange, by the film's calculated ε∞, and HISS is a double range-separated hybrid. An even number of electrons was relaxed without spin, and then tested for a lower magnetic state in r²SCAN, but not in the hybrids. \"HSE06, relaxed\" is no single point, but has each structure converged again in HSE06. At each charge DFT relaxed starting structures about the site. Where a first round of those gave a form of the wanted sort, with an even number of electrons, a learned potential proposed more. The lowest form of that sort was taken, which needn't be the lowest in the cell. Where hops were searched, it then settled, step by step, into any lower minimum that it reaches with its charge kept, either over less than 0.2 eV or, if that minimum is no hop away, by a way no higher than its lowest hop. The film wasn't annealed about it. Only whole, neutral N₂ was searched. The first starts lay within about 3.5 Å of the chosen O, and were followed wherever they relaxed to. No dispersion correction was added, which would lower a molecule's energy in the film. Its turning and rattling are treated as harmonic vibrations, which is crude in a wide void. A formation energy counts from the free molecule at rest. The edges are from a 2×2×2 mesh through Γ. Electrons that spread over more than a quarter of the atoms are the band's, and give no value. Atoms' charges and spins, lengths and harmonic wavenumbers are r²SCAN's, the last with all but the defect's own atoms held. A free energy adds the ideal gases, those atoms' modes and an O₂'s spin states, less the chosen O's three modes for each O of the film that those atoms include or replace, and no other change in the film's vibrations or edges. To see whether the glass itself had relaxed, each of r²SCAN's forms was undone and relaxed, which can miss a gain. A form one hop away wasn't, and may include one. It's the end of a hop that was recorded, and others may end lower. In, Ga and Zn count as bonded to O, F or N within 2.65, 2.35 and 2.5 Å, and to Cl within 0.35 more. Two anions are bonded within 2.1 Å, or 2.3 with Cl. A metal's count of O leaves out an added O₂. Its bond to O is broken or made if it passes that length by 0.15 Å on both sides. Coordinates are in Å from the middle of the defect's anions, or from the O that has most of a lone hole, as are a form's distances to the chosen site and to other forms. The film's change leaves out any atom that is added or taken out, with its bonds.", "film's_making": "The film is modelled by 6 cubic, periodic and stoichiometric cells of 168 atoms, with no surface and no hydrogen of their own. A learned potential cooled each from a melt, at 10 K/ps from 1,900 to 700 K, at no pressure. 2 more of this film's cells were dropped for beginning to crystallise. r²SCAN relaxed the cells to zero pressure, though a cube keeps a shear stress of about 1 GPa, and aged them: it put a vacancy (neutral, and +2) or a proton at each O, or a hydride beside each metal atom, relaxed, undid that and relaxed again, and kept any form that was over 0.04 eV lower with no O–O or metal–metal bond. A wider search can still find lower ones. A sputtered or ALD film isn't made so, and its structure may differ.", "known_errors": "At 30 sites of ten such defects in three compositions, r²SCAN's search was repeated with up to twice the starts and other random shakes. Of their 55 forms, 51 kept their energy within 0.05 eV. The other four differed by 0.3 to 0.5 eV (20 to 35% of r²SCAN's mean gap), two each way, so a search can miss a lower form. In cells four times as large, relaxed again in r²SCAN at the lower cutoff and with no new search, 55 formation energies moved by 0.13 eV, and 39 levels by 0.12 (root mean squares; both about 9% of that gap). Those of charged added O, of two holes and of two trapped electrons moved by up to 0.5. At the same structures, 16 r²SCAN levels differed in VASP by 0.04 eV, and 47 formation energies by 0.08 (root mean squares; 3 and 6% of that gap).", "lab_check": "No energy or level of this defect in an amorphous film was compared with a measurement, so those and their trends with composition are unchecked.", "cell": {"atoms": "In40 Ga8 Zn24 O96", "side_Å": 12.97, "film's_density_g/cm³": 6.31}, "site": "cell 2, site 94, an O that was chosen beside its cell's widest void", "cell's_gap_eV": {"r²SCAN": 1.18, "HSE06": 2.23, "DD-PBE0": 2.97, "HISS": 3.12, "HSE06, relaxed": 2.28}, "charges": [{"charge": "0", "starting_structures": "27", "it_is": "an N₂ molecule", "bonds": ["N–N at 1.100 Å"], "its_anions": [{"atom": "N", "its_metals_(and_how_many_O_each_has)": "Zn at 2.24 Å (3 O)", "Bader_charge_e": -0.15}, {"atom": "N", "its_metals_(and_how_many_O_each_has)": "none", "Bader_charge_e": 0.02}], "from_the_chosen_site_Å": 2.47, "film's_change": {"furthest_move": "Zn by 0.77 Å", "move_over_0.5_Å": "2 Zn and 3 O", "bonds_broken": "2 Zn–O", "bonds_made": "1 In–O and 1 Zn–O"}, "its_own_atoms'_wavenumbers_cm⁻¹": [2317, 377, 261, 227, 174, 129], "formation_energy_eV": {"r²SCAN": 1.42, "HSE06": 1.84, "DD-PBE0": 1.82, "HISS": 1.77}, "to_add_for_a_free_energy_eV": {"against": "1 bar of N₂"}}], "notes": ["At charge 0, relaxing in HSE06 led to another structure, with a move of 0.8 Å, so that has no value."], "note_on_the_runs": "A run of rough relaxations has up to four, with the time of all and the steps of the longest.", "run_times": ["rough r²SCAN relaxations of a search, in our DFT code, 8 runs (168 to 170 atoms): 101 to 1,097 s each on 4 vCPUs (AMD EPYC, Intel Xeon).", "relaxations with a learned potential, and not DFT (170 atoms): 9 s on one shared H100.", "r²SCAN relaxation and single point, in our DFT code, 2 runs (168 to 170 atoms): 330 to 347 s each on 8 vCPUs (AMD EPYC 9755, Intel Xeon).", "single points in HSE06, DD-PBE0, HISS, with the search for lower states, in our DFT code (170 atoms): 53 s on one H100.", "HSE06 relaxation and single point, in our DFT code (170 atoms): 35 s on one H100.", "r²SCAN force constants by finite differences, in our DFT code, 2 runs (168 to 170 atoms): 277 to 686 s each on 8 vCPUs (AMD EPYC 9755, Intel Xeon).", "the molecule N₂ in each method, with its modes, in our DFT code (2 atoms): 208 s on 8 vCPUs (AMD EPYC 9755).", "rough r²SCAN relaxations of a search, in our DFT code (168 atoms): 31 s on 8 vCPUs (AMD EPYC).", "single points in HSE06, DD-PBE0, HISS, with the search for lower states, in our DFT code (168 atoms): 52 s on one H200.", "HSE06 relaxation and single point, in our DFT code (168 atoms): 25 s on one H200.", "single points in r²SCAN, HSE06, DD-PBE0, HISS, with the search for lower states, in our DFT code (168 atoms): 128 s on one H200.", "single points in HSE06, with the search for lower states, in our DFT code (168 atoms): 43 s on one H200."]}